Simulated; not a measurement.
{"material": "Cm AlGa₃N₄(010) [wurtzite (11-20)] on R-3c Ga₂O₃(01-12)", "family": "junctions of semiconductors and insulators", "design": {"substrate": "Ga2O3 R-3c", "film": "AlGa3N4", "fit": 1}, "method": "One abrupt interface between two stoichiometric slabs in vacuum, at 0 K, with the film strained to the substrate. Indices are on the axes of each space group's standard setting. Each crystal was relaxed beforehand in r²SCAN+rVV10 in VASP. The learned potential PET-MAD ranked its faces and endings, and with D3 chose the arrangement, and but for magnetic metals and some other magnets set the film's thinning and inner displacements and each slab's far face, which DFT holds as they are. r²SCAN+rVV10 in our DFT code (PAW, 480 eV, dipole correction) relaxed up to 6 Å on each side of the interface, and the same atoms of each slab alone, for up to three pairs of endings. The values are those of the pair with the highest work of separation less the cost of its two cuts, which is the potential's less what the bare slabs gain in DFT. Band edges are those of the unstrained bulk crystals in HSE06, plus any spin–orbit shift from r²SCAN in VASP, lined up by the atoms' potentials in each slab's middle, and followed to the interface along any field there.", "check_against_measurements": {"summary": "The valence offsets were compared with published measurements on 103 pairs, whatever face was measured, and the conduction offsets on 40, many of them derived from measured gaps. They were 0.91 and 0.93 eV off (root mean square). Half of the valence offsets were within 0.38 eV, but 19 missed by over 1 eV, and the worst by 3.9 eV. Sorted afterwards, those with a face that is said to be made neutral by a partly filled plane, or with a warning of a field, did no better than predicting no change, and those with a gap of over 6 eV were about 1.2 eV off. The work and the dipole are unchecked. About a fifth of the library was added after this comparison: most of its magnets, ordered alloys and semimetals, every crystal of over 24 atoms, and those with Pr, Nd or a noble gas.", "properties": {"valence offset": {"bar": "missed, with a mean error in a change of 0.92 eV, against a bar of 0.35 and 1.76 for predicting no change", "least_change_taken_as_resolved": "0.95 eV"}, "conduction offset": {"bar": "missed, with a mean error in a change of 0.70 eV, against a bar of 0.35 and 1.42 for predicting no change", "least_change_taken_as_resolved": "0.95 eV"}}}, "known_limit": "Our DFT code often warns that a k-mesh, which is shifted off Γ, lacks the crystal's symmetry. For 107 bulk crystals with that warning, the HSE06 gaps were within 0.1 eV of VASP's. Its effect on the slabs is untested.", "warnings": ["AlGa₃N₄ is a small ordered cell, which stands for a crystal whose mixed atoms are usually disordered. Its gap and band edges may differ from a random one's by a few tenths of an eV.", "Nothing tests how far the two crystals would react in time, or whether this interface could be grown. Other faces, endings or oxygen contents can give very different values."], "substrate": {"formula": "Ga2O3", "space_group": "R-3c", "lattice_lengths_A": [4.985, 4.985, 13.421], "face": "(01-12)", "cells_in_the_ending": 1, "outer_planes_before_relaxing": "O₂, Ga₂ at 0.3 Å, O₂ at 1.1 Å, Ga₂ at 1.9 Å", "on_the_relaxed_bare_face": "each element's outermost atom lies at a depth of 0.0 Å for O and 0.4 Å for Ga", "hse06_gap_eV": 4.63, "r2scan_rvv10_gap_without_spin_orbit_coupling_eV": 3.53, "spin_orbit_coupling_included": true, "bare_ionisation_energy_eV": 8.15, "bare_electron_affinity_eV": 3.52}, "film": {"formula": "AlGa3N4", "space_group": "Cm", "lattice_lengths_A": [11.642, 3.161, 5.475], "face": "(010)", "cells_in_the_ending": 1, "outer_planes_before_relaxing": "AlGa₃N₄, AlGa₃N₄ at 1.6 Å", "on_the_relaxed_bare_face": "each element's outermost atom lies at a depth of 0.0 Å for N, 0.2 Å for Ga and 0.3 Å for Al", "note": "The lattice lengths are the unstrained crystal's, and the bare levels the strained film's.", "hse06_gap_eV": 3.73, "r2scan_rvv10_gap_without_spin_orbit_coupling_eV": 2.87, "spin_orbit_coupling_included": true, "bare_ionisation_energy_eV": 6.58, "bare_electron_affinity_eV": 2.85}, "fit": "1 cell of AlGa₃N₄(010) on 2 of Ga₂O₃(01-12), with [001] along [01-1-1], in 53.0 Å² and 196 atoms; the film is strained by −2.8% and −2.9% in the plane and +2.1% along its normal", "values": {"valence_offset_eV": 1.19, "conduction_offset_eV": 0.29, "work_of_separation_J_per_m2": 3.24, "shortest_distance_across_A": 1.82, "interface_dipole_eV": -0.38, "alignment": "staggered (type II), with the lower conduction edge in Ga₂O₃ and the higher valence edge in AlGa₃N₄"}, "standard_errors": {}, "definitions": {"valence_offset_eV": "The film's valence edge less the substrate's.", "conduction_offset_eV": "The film's conduction edge less the substrate's.", "work_of_separation_J_per_m2": "The energy to part the interface into two relaxed slabs, with the film still strained.", "shortest_distance_across_A": "The shortest distance between an atom of the substrate and one of the film.", "interface_dipole_eV": "How far joining raises the film's levels against the substrate's, from where a common vacuum level puts them."}, "search": ["the learned potential PET-MAD, with D3's dispersion, relaxed 32 placings, and has a work of separation of 3.20 J/m² for this one", "Ga₂O₃ ends, before relaxing and in one cell of its face, in O₂, Ga₂ at 0.3 Å, O₂ at 1.1 Å, Ga₂ at 1.9 Å", "AlGa₃N₄ ends, before relaxing and in one cell of its face, in AlGa₃N₄, AlGa₃N₄ at 1.6 Å", "AlGa₃N₄'s indices are on its ordered cell's axes, and its (010) is the (11-20) face of its parent wurtzite"], "other_endings": [], "bonding": "shortest distance across 1.82 Å (Al–O, the film's atom first); contacts within 1.17 times their covalent radii and 0.7 Å of both atoms' shortest: Al–O 1.9 per nm² at 1.82 Å, Ga–O 5.7 per nm² at 1.91–1.93 Å, N–Ga 7.5 per nm² at 1.96–1.99 Å", "structure": {"cell_A": [[0.0, 5.32, 0.0], [-9.971, 0.0, 0.0], [0.0, 0.0, 50.4]], "symbols": "O O Ga Ga O O Ga Ga O O O O Ga Ga O O Ga Ga O O O O Ga Ga O O Ga Ga O O O O Ga Ga O O Ga Ga O O O O Ga Ga O O Ga Ga O O O O Ga Ga O O Ga Ga O O O O Ga Ga O O Ga Ga O O O O Ga Ga O O Ga Ga O O O O Ga Ga O O Ga Ga O O O O Ga Ga O O Ga Ga O O Ga Ga Ga Al N N N N Ga Ga Ga Al N N N N Ga Ga Ga Al N N N N Ga Ga Ga Al N N N N Ga Ga Ga Al N N N N Ga Ga Ga Al N N N N Ga Ga Ga Al N N N N Ga Ga Ga Al N N N N Ga Ga Ga Al N N N N Ga Ga Ga Al N N N N Ga Ga Ga Al N N N N Ga Ga Ga Al N N N N", "substrate_atoms": 100, "positions_from_the_learned_potential_A": [[-4.25, 3.52, 7.18], [-3.22, 0.87, 7.18], [-2.67, 2.64, 7.6], [-9.79, 5.3, 7.6], [-0.96, 1.43, 8.17], [-1.53, 4.09, 8.17], [-0.04, 2.93, 8.98], [-2.45, 0.27, 8.98], [-3.27, 2.19, 9.41], [-4.2, 4.85, 9.41], [-1.72, 0.43, 10.76], [-0.77, 3.09, 10.76], [-9.97, 4.99, 11.13], [-2.49, 2.33, 11.14], [-3.47, 3.79, 11.89], [-4.01, 1.13, 11.89], [-2.49, 5.26, 12.66], [-0.0, 2.6, 12.66], [-0.76, 4.5, 12.99], [-1.74, 1.84, 12.99], [-4.23, 2.76, 14.42], [-3.25, 0.1, 14.42], [-2.49, 2.0, 14.76], [-0.0, 4.66, 14.76], [-0.98, 0.81, 15.52], [-1.51, 3.47, 15.52], [-0.0, 2.28, 16.29], [-2.49, 4.94, 16.29], [-3.25, 1.52, 16.63], [-4.23, 4.18, 16.63], [-1.74, 5.1, 18.05], [-0.76, 2.44, 18.05], [-0.0, 4.33, 18.39], [-2.49, 1.67, 18.39], [-3.47, 3.14, 19.17], [-4.0, 0.48, 19.16], [-2.5, 4.61, 19.92], [-9.97, 1.95, 19.91], [-0.76, 3.85, 20.25], [-1.73, 1.19, 20.25], [-4.23, 2.11, 21.71], [-3.25, 4.77, 21.68], [-2.47, 1.37, 21.99], [-0.03, 4.02, 22.0], [-0.98, 0.16, 22.8], [-1.52, 2.83, 22.78], [-9.95, 1.6, 23.53], [-2.56, 4.33, 23.58], [-3.11, 0.91, 23.83], [-4.39, 3.75, 23.87], [-9.24, 3.52, 7.18], [-8.21, 0.87, 7.18], [-7.65, 2.64, 7.6], [-4.81, 5.3, 7.6], [-5.94, 1.43, 8.17], [-6.52, 4.09, 8.17], [-5.03, 2.93, 8.98], [-7.43, 0.27, 8.98], [-8.26, 2.19, 9.41], [-9.19, 4.85, 9.41], [-6.71, 0.43, 10.76], [-5.75, 3.09, 10.76], [-4.98, 4.99, 11.13], [-7.48, 2.33, 11.14], [-8.46, 3.79, 11.89], [-8.99, 1.13, 11.89], [-7.48, 5.26, 12.66], [-4.99, 2.6, 12.66], [-5.74, 4.5, 12.99], [-6.72, 1.84, 12.99], [-9.21, 2.76, 14.42], [-8.23, 0.1, 14.42], [-7.48, 2.0, 14.76], [-4.99, 4.66, 14.76], [-5.97, 0.81, 15.52], [-6.5, 3.47, 15.52], [-4.99, 2.28, 16.29], [-7.48, 4.94, 16.29], [-8.23, 1.52, 16.63], [-9.21, 4.18, 16.63], [-6.72, 5.1, 18.05], [-5.74, 2.44, 18.05], [-4.99, 4.33, 18.39], [-7.48, 1.67, 18.39], [-8.46, 3.14, 19.16], [-8.99, 0.48, 19.16], [-7.48, 4.61, 19.92], [-4.98, 1.96, 19.92], [-5.74, 3.85, 20.25], [-6.71, 1.19, 20.24], [-9.22, 2.1, 21.69], [-8.24, 4.77, 21.67], [-7.46, 1.36, 21.98], [-5.02, 4.01, 22.01], [-5.98, 0.16, 22.79], [-6.51, 2.82, 22.78], [-4.98, 1.57, 23.52], [-7.53, 4.32, 23.58], [-8.1, 0.91, 23.83], [-9.33, 3.67, 23.82], [-2.96, 4.66, 42.96], [-5.47, 0.8, 42.95], [-7.94, 4.64, 42.96], [-0.45, 0.79, 42.93], [-4.77, 4.42, 43.11], [-7.27, 1.03, 43.22], [-9.75, 4.46, 43.16], [-2.2, 1.0, 43.18], [-7.85, 1.84, 41.58], [-0.36, 3.6, 41.56], [-2.84, 1.82, 41.58], [-5.33, 3.6, 41.55], [-9.77, 1.77, 41.51], [-2.27, 3.63, 41.53], [-4.76, 1.84, 41.52], [-7.2, 3.63, 41.53], [-2.87, 4.48, 39.9], [-5.34, 0.94, 39.9], [-7.83, 4.47, 39.9], [-0.36, 0.94, 39.9], [-4.79, 4.42, 39.92], [-7.26, 0.98, 39.93], [-9.75, 4.49, 39.92], [-2.23, 0.97, 39.93], [-7.85, 1.81, 38.31], [-0.36, 3.61, 38.31], [-2.84, 1.8, 38.31], [-5.34, 3.61, 38.31], [-9.77, 1.77, 38.31], [-2.27, 3.62, 38.31], [-4.77, 1.84, 38.31], [-7.21, 3.61, 38.31], [-2.86, 4.47, 36.69], [-5.34, 0.95, 36.69], [-7.83, 4.46, 36.69], [-0.35, 0.95, 36.69], [-4.79, 4.43, 36.69], [-7.26, 0.96, 36.69], [-9.75, 4.5, 36.69], [-2.22, 0.95, 36.69], [-7.85, 1.81, 35.08], [-0.36, 3.61, 35.08], [-2.84, 1.8, 35.08], [-5.34, 3.61, 35.08], [-9.77, 1.77, 35.08], [-2.27, 3.62, 35.08], [-4.77, 1.84, 35.08], [-7.21, 3.61, 35.08], [-2.86, 4.47, 33.46], [-5.34, 0.95, 33.47], [-7.83, 4.46, 33.46], [-0.35, 0.95, 33.46], [-4.79, 4.43, 33.46], [-7.26, 0.96, 33.46], [-9.75, 4.5, 33.47], [-2.22, 0.95, 33.46], [-7.85, 1.81, 31.85], [-0.36, 3.61, 31.85], [-2.84, 1.8, 31.85], [-5.34, 3.61, 31.85], [-9.77, 1.77, 31.85], [-2.27, 3.62, 31.85], [-4.77, 1.84, 31.85], [-7.21, 3.61, 31.85], [-2.86, 4.47, 30.24], [-5.34, 0.94, 30.25], [-7.82, 4.46, 30.24], [-0.35, 0.94, 30.25], [-4.79, 4.42, 30.24], [-7.26, 0.96, 30.24], [-9.74, 4.49, 30.25], [-2.22, 0.96, 30.24], [-7.86, 1.82, 28.64], [-0.35, 3.6, 28.64], [-2.85, 1.81, 28.64], [-5.33, 3.59, 28.64], [-9.78, 1.76, 28.65], [-2.27, 3.63, 28.62], [-4.77, 1.82, 28.65], [-7.2, 3.62, 28.62], [-2.85, 4.49, 27.0], [-5.37, 0.92, 27.05], [-7.8, 4.48, 27.0], [-0.38, 0.93, 27.05], [-4.76, 4.41, 27.04], [-7.27, 0.98, 27.02], [-9.71, 4.51, 27.05], [-2.24, 0.97, 27.03], [-7.89, 1.88, 25.46], [-0.3, 3.6, 25.49], [-2.9, 1.86, 25.46], [-5.27, 3.58, 25.45], [-9.85, 1.76, 25.51], [-2.19, 3.67, 25.39], [-4.85, 1.8, 25.49], [-7.12, 3.67, 25.39]], "relaxed_positions_A": [[-4.25, 3.52, 7.18], [-3.22, 0.87, 7.18], [-2.67, 2.64, 7.6], [-9.79, 5.3, 7.6], [-0.96, 1.43, 8.17], [-1.53, 4.09, 8.17], [-0.04, 2.93, 8.98], [-2.45, 0.27, 8.98], [-3.27, 2.19, 9.41], [-4.2, 4.85, 9.41], [-1.72, 0.43, 10.76], [-0.77, 3.09, 10.76], [-9.97, 4.99, 11.13], [-2.49, 2.33, 11.14], [-3.47, 3.79, 11.89], [-4.01, 1.13, 11.89], [-2.49, 5.26, 12.66], [0.0, 2.6, 12.66], [-0.76, 4.5, 12.99], [-1.74, 1.84, 12.99], [-4.23, 2.76, 14.42], [-3.25, 0.1, 14.42], [-2.49, 2.0, 14.76], [0.0, 4.66, 14.76], [-0.98, 0.81, 15.52], [-1.51, 3.47, 15.52], [0.0, 2.28, 16.29], [-2.49, 4.94, 16.29], [-3.25, 1.52, 16.63], [-4.23, 4.18, 16.63], [-1.74, 5.1, 18.05], [-0.76, 2.44, 18.05], [0.0, 4.33, 18.39], [-2.49, 1.67, 18.39], [-3.47, 3.14, 19.16], [-4.0, 0.48, 19.15], [-2.5, 4.61, 19.92], [-9.97, 1.95, 19.92], [-0.76, 3.85, 20.24], [-1.73, 1.19, 20.24], [-4.23, 2.11, 21.7], [-3.26, 4.77, 21.68], [-2.47, 1.37, 21.99], [-0.02, 4.02, 22.0], [-0.98, 0.17, 22.79], [-1.53, 2.83, 22.77], [-9.95, 1.6, 23.54], [-2.56, 4.33, 23.58], [-3.11, 0.92, 23.82], [-4.39, 3.75, 23.87], [-9.24, 3.52, 7.18], [-8.21, 0.87, 7.18], [-7.65, 2.64, 7.6], [-4.81, 5.3, 7.6], [-5.94, 1.43, 8.17], [-6.52, 4.09, 8.17], [-5.03, 2.93, 8.98], [-7.43, 0.27, 8.98], [-8.26, 2.19, 9.41], [-9.19, 4.85, 9.41], [-6.71, 0.43, 10.76], [-5.75, 3.09, 10.76], [-4.98, 4.99, 11.13], [-7.48, 2.33, 11.14], [-8.46, 3.79, 11.89], [-8.99, 1.13, 11.89], [-7.48, 5.26, 12.66], [-4.99, 2.6, 12.66], [-5.74, 4.5, 12.99], [-6.72, 1.84, 12.99], [-9.21, 2.76, 14.42], [-8.23, 0.1, 14.42], [-7.48, 2.0, 14.76], [-4.99, 4.66, 14.76], [-5.97, 0.81, 15.52], [-6.5, 3.47, 15.52], [-4.99, 2.28, 16.29], [-7.48, 4.94, 16.29], [-8.23, 1.52, 16.63], [-9.21, 4.18, 16.63], [-6.72, 5.1, 18.05], [-5.74, 2.44, 18.05], [-4.99, 4.33, 18.39], [-7.48, 1.67, 18.39], [-8.46, 3.14, 19.15], [-8.99, 0.48, 19.15], [-7.48, 4.61, 19.92], [-4.98, 1.96, 19.92], [-5.74, 3.85, 20.24], [-6.71, 1.19, 20.24], [-9.22, 2.11, 21.68], [-8.24, 4.78, 21.66], [-7.46, 1.36, 21.98], [-5.01, 4.01, 22.01], [-5.98, 0.17, 22.77], [-6.51, 2.82, 22.76], [-4.97, 1.58, 23.53], [-7.53, 4.32, 23.58], [-8.1, 0.91, 23.83], [-9.33, 3.67, 23.81], [-2.96, 4.66, 42.98], [-5.47, 0.8, 42.97], [-7.94, 4.63, 42.97], [-0.45, 0.79, 42.95], [-4.77, 4.42, 43.13], [-7.27, 1.03, 43.24], [-9.75, 4.46, 43.18], [-2.2, 1.0, 43.19], [-7.85, 1.83, 41.59], [-0.36, 3.6, 41.58], [-2.84, 1.82, 41.59], [-5.33, 3.6, 41.56], [-9.77, 1.76, 41.52], [-2.26, 3.63, 41.54], [-4.76, 1.84, 41.54], [-7.2, 3.63, 41.55], [-2.87, 4.48, 39.92], [-5.34, 0.94, 39.91], [-7.83, 4.47, 39.91], [-0.36, 0.94, 39.91], [-4.79, 4.42, 39.93], [-7.26, 0.97, 39.95], [-9.75, 4.49, 39.93], [-2.23, 0.97, 39.94], [-7.85, 1.81, 38.32], [-0.36, 3.61, 38.32], [-2.84, 1.8, 38.32], [-5.34, 3.61, 38.32], [-9.77, 1.77, 38.32], [-2.27, 3.62, 38.32], [-4.77, 1.83, 38.32], [-7.21, 3.61, 38.32], [-2.86, 4.47, 36.71], [-5.34, 0.95, 36.71], [-7.83, 4.46, 36.71], [-0.35, 0.95, 36.71], [-4.79, 4.43, 36.71], [-7.26, 0.96, 36.71], [-9.75, 4.49, 36.71], [-2.22, 0.95, 36.71], [-7.85, 1.81, 35.09], [-0.36, 3.61, 35.09], [-2.84, 1.8, 35.09], [-5.34, 3.61, 35.09], [-9.77, 1.77, 35.09], [-2.27, 3.62, 35.09], [-4.77, 1.83, 35.09], [-7.21, 3.61, 35.09], [-2.86, 4.47, 33.48], [-5.34, 0.95, 33.48], [-7.83, 4.46, 33.48], [-0.35, 0.95, 33.48], [-4.79, 4.43, 33.48], [-7.26, 0.96, 33.48], [-9.75, 4.49, 33.48], [-2.22, 0.95, 33.48], [-7.85, 1.81, 31.86], [-0.36, 3.61, 31.87], [-2.84, 1.8, 31.86], [-5.34, 3.61, 31.86], [-9.77, 1.77, 31.86], [-2.27, 3.62, 31.86], [-4.77, 1.83, 31.87], [-7.21, 3.61, 31.86], [-2.86, 4.47, 30.25], [-5.35, 0.94, 30.26], [-7.82, 4.46, 30.25], [-0.35, 0.94, 30.26], [-4.79, 4.42, 30.25], [-7.26, 0.96, 30.25], [-9.74, 4.49, 30.26], [-2.22, 0.96, 30.25], [-7.86, 1.82, 28.65], [-0.35, 3.6, 28.65], [-2.85, 1.81, 28.65], [-5.33, 3.59, 28.65], [-9.78, 1.76, 28.66], [-2.26, 3.63, 28.63], [-4.76, 1.82, 28.65], [-7.2, 3.62, 28.63], [-2.85, 4.49, 27.0], [-5.37, 0.92, 27.05], [-7.8, 4.48, 27.0], [-0.38, 0.93, 27.06], [-4.76, 4.41, 27.04], [-7.27, 0.98, 27.03], [-9.71, 4.51, 27.06], [-2.24, 0.97, 27.03], [-7.89, 1.87, 25.46], [-0.3, 3.6, 25.49], [-2.9, 1.86, 25.46], [-5.27, 3.58, 25.46], [-9.84, 1.76, 25.52], [-2.19, 3.67, 25.39], [-4.84, 1.8, 25.49], [-7.12, 3.66, 25.39]], "largest_force_eV_per_A": 0.077}, "run_times": ["structure search with the learned potential PET-MAD and D3 (196 atoms): 593 s on 16 vCPUs (AMD EPYC).", "r²SCAN+rVV10 potentials and edges of a bulk crystal in our DFT code, 2 runs (8 to 10 atoms): 5 to 8 s each on 16 vCPUs (AMD EPYC, Intel Xeon).", "HSE06 band edges of a bulk crystal in our DFT code, 2 runs (8 to 10 atoms): 7 to 14 s each on 16 vCPUs (AMD EPYC, Intel Xeon).", "r²SCAN+rVV10 relaxation of a slab in our DFT code, 3 runs (96 to 196 atoms): 66 to 243 s each on 16 vCPUs (AMD EPYC).", "r²SCAN+rVV10 single point of a slab in our DFT code, 3 runs (96 to 196 atoms): 28 to 125 s each on 16 vCPUs (AMD EPYC)."]}